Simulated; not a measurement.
{"formula": "Ta6W", "space_group": "C2/m", "property": "Bader charges", "method": {"name": "r²SCAN, with Bader's analysis of the density", "program": "our DFT code", "known_error": "In our tests on over 100 crystals, our DFT code's and VASP's mean charges of an element differed by 0.01 e in the median, and by about 0.3 e at most, in perchlorates, where our DFT code's match a calculation with all the electrons."}, "notes": ["Sites are numbered by element in the order of the structure's list, and are given only where an element's atoms differ by 0.05 e or more.", "A Bader charge is not an oxidation state: in a salt it's usually smaller, and in an alloy it also counts how the atoms share the space.", "Our own script averages the atoms' charges, and gives any maximum of the density on a bond between two like atoms of a non-metal or metalloid to those atoms.", "Electrons between the atoms, as in an electride, count as an atom's unless the density has a maximum there.", "The values leave out spin–orbit coupling."], "caution": "The crystal's structure or ground state is in some doubt; see the notes after the results.", "structure": {"cell": {"a": 10.393, "b": 3.265, "c": 7.381, "beta": 98.26}, "sites": [["Ta", "4i", 0.1432, 0, 0.4326], ["Ta", "4i", 0.2932, 0, 0.8603], ["Ta", "4i", 0.4287, 0, 0.278], ["W", "2a", 0, 0, 0]], "relaxed_in": "r²SCAN", "starting_structure": "a guess, made by putting other elements into another crystal's structure, and relaxing or resizing it with learned potentials"}, "values": {"mean_charges_e": {"Ta": 0.15, "W": -0.87}, "charges_of_unlike_sites_e": {"Ta1": 0.0, "Ta2": 0.24, "Ta3": 0.2}, "mean_basin_volumes_Å3": {"Ta": 17.4, "W": 19.8}}, "ground_state": {"method": "r²SCAN", "program": "our DFT code", "energy_above_hull_meV_per_atom": 7, "magnetic_order": "none"}, "notes_on_the_results": {"notes": ["The remaining notes are on the crystal's structure and ground state.", "Learned potentials relaxed some other structures of this formula and put them higher, and DFT didn't calculate them, so one may still be lower."]}, "run_times": {"this_property": ["Our DFT code, r²SCAN single point with Bader charges (7 atoms, 750 k-points): 14 s on 16 vCPUs (AMD EPYC)."]}}